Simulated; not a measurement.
{"formula": "FrAuH3", "space_group": "I4/mmm", "property": "relaxed structure and formation energy", "method": {"name": "r²SCAN", "program": "dft", "known_error": "On compounds other than oxides and halides in our tests, it missed measured formation enthalpies by 0.06 eV per atom and volumes by 1.6% on average."}, "notes": ["A learned potential took the relaxation's first steps, and DFT finished it. No distortion of lower symmetry was looked for, except any that an order of spins or orbitals brings, so the crystal may be unstable against one.", "The values with spin–orbit coupling rest on a further run, with no atom moved. All the others leave it out.", "The hull is built from a list of measured and predicted phases of these elements, in the same method. Most of those were relaxed by a learned potential and then loosely by DFT, which in a few left the potential's cell as it was.", "The formation energy leaves out zero-point energy, which matters with so much hydrogen.", "A label such as Au1 counts that element's sites, in the structure's order.", "The formation energy is relative to bcc Fr (a calculated form, as the solid has never been made), fcc Au and H₂ molecules.", "Our list of phases has no other structure of this formula, so none was compared.", "Nearly all the compounds of Fr from which the hull is built are copies of like elements' compounds, so a missing competing phase is likelier than usual.", "Francium has no stable isotope, so this crystal is radioactive.", "The gap in r²SCAN is typically 20 to 30% too narrow, by our tests."], "structure": {"cell": {"a": 6.558, "c": 9.24}, "sites": [["Fr", "4d", 0, 0.5, 0.25], ["Au", "2a", 0, 0, 0], ["Au", "2b", 0, 0, 0.5], ["H", "4e", 0, 0, 0.1784], ["H", "8h", 0.3236, 0.3236, 0]], "relaxed_in": "r²SCAN", "before_relaxation": {"source": "a guess, made by putting other elements into another crystal's structure, with its cell estimated from like compounds, by learned potentials and a fit to DFT's volumes", "space_group": "I4/mmm", "cell": {"a": 6.414, "c": 9.194}, "sites": [["Fr", "4d", 0, 0.5, 0.25], ["Au", "2a", 0, 0, 0], ["Au", "2b", 0, 0, 0.5], ["H", "4e", 0, 0, 0.1817], ["H", "8h", 0.3171, 0.3171, 0]]}}, "values": {"formation_energy_eV_per_atom": -0.232, "energy_above_hull_meV_per_atom": 0, "band_gap_eV": 3.28, "gap_is_direct": false, "least_direct_gap_eV": 3.46, "density_g_per_cm3": 7.07, "volume_Å3_per_atom": 19.87, "magnetic_order": "none", "formation_energy_with_spin_orbit_eV_per_atom": -0.241, "band_gap_with_spin_orbit_eV": 3.2, "least_direct_gap_with_spin_orbit_eV": 3.36, "dimensions_of_bonding": 3, "is_polar": false, "nearest_neighbours_Å": {"Au–H": 1.64, "Fr–H": 3.34}, "neighbours": {"Fr": "12 H (8 at 3.34 and 4 at 3.35 Å)", "Au1": "2 H at 1.65 Å (180° apart)", "Au2": "4 H at 1.64 Å [AuH₄ square]", "H1": "1 Au at 1.65 Å and 4 Fr at 3.35 Å", "H2": "1 Au at 1.64 Å and 4 Fr at 3.34 Å"}, "lowest_mixture_of_other_formulas": [{"formula": "FrAuH2", "space_group": "R-3m", "share_of_atoms": 0.8, "formation_energy_eV_per_atom": -0.256, "structure_is_by_analogy": true}, {"formula": "H2", "share_of_atoms": 0.2}], "energy_above_that_mixture_meV_per_atom": -27}, "notes_on_the_results": {"notes": ["The relaxed crystal is itself among the listed phases, one built by analogy with a form of CsAuH₃.", "No moments survive from a start with parallel spins.", "The band gap is indirect, from a point near k = (0.43, 0, 0.01) to a point near k = (0.26, 0.26, 0.49). The least direct gap lies at a point near k = (0.44, 0, 0.01). Here k is in the reciprocal axes of the conventional cell."]}, "run_times": {"relaxation_and_ground_state": ["The learned potential PET-MAD, first guess at the structure, which DFT may not use (10 atoms): 11 s on 4 vCPUs (AMD EPYC).", "r²SCAN single point, 3 runs (10 atoms): from 10 s (3×3×3 k-mesh) to 32 s (75 k-points, spin-polarised) on 4 vCPUs (Intel Xeon), summing to 61 s.", "r²SCAN relaxation (10 atoms, 75 k-points, 5 steps): 45 s on 4 vCPUs (Intel Xeon).", "r²SCAN single point with band energies, 4 runs (10 atoms, 75 k-points): from 9 s (bands at 61 k-points) to 17 s (bands at 32 k-points) on 4 vCPUs (Intel Xeon), summing to 53 s.", "r²SCAN+SOC single point with band energies (10 atoms, 3×3×3 k-mesh, bands at 12 k-points): 64 s on 4 vCPUs (Intel Xeon).", "Together these used 16 vCPU-minutes."]}}